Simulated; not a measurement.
{"material": "R-3m Bi(0001) on I-42d AgAlS₂(110)", "family": "metals on semiconductors and insulators", "design": {"substrate": "AgAlS2", "film": "Bi", "fit": 1}, "method": "One abrupt interface between two stoichiometric slabs in vacuum, at 0 K, with the film strained to the substrate. Indices are on the axes of each space group's standard setting. Each crystal was relaxed beforehand in r²SCAN+rVV10 in VASP. The learned potential PET-MAD ranked its faces and endings, and with D3 chose the arrangement, and but for magnetic metals and some other magnets set the film's thinning and inner displacements and each slab's far face, which DFT holds as they are. r²SCAN+rVV10 in our DFT code (PAW, 480 eV, dipole correction) relaxed up to 6 Å on each side of the interface, and the same atoms of each slab alone, for up to three pairs of endings. The values are those of the pair with the highest work of separation less the cost of its two cuts, which is the potential's less what the bare slabs gain in DFT. Band edges are those of the unstrained bulk crystals in HSE06, plus any spin–orbit shift from r²SCAN in VASP, lined up by the atoms' potentials in each slab's middle, and followed to the interface along any field there.", "check_against_measurements": {"summary": "The barriers were compared with published measurements on 249 pairs, whatever face was measured and with a pair's two barriers related by its measured gap, and were 0.45 eV off for electrons and 0.53 for holes (root mean square), with the largest misses on wide gaps. Their differences between two substrates under one metal beat predicting none, though for electrons only narrowly without the gaps of over 5 eV, but those between two metals on one substrate didn't: they were 0.44 eV off against 0.38, though 70% of those measured at 0.2 eV or more had the right sign. The works were compared with those of 62 pairs, mostly from liquid drops on ceramics or glass and then raised by 28% (the median by which the solid metals' calculated surface energies exceed their liquids' measured surface tensions), and were 0.76 J/m² too high on average, most of all on nitrides, SiC and diamond, and their differences were worse than predicting none (1.04 against 0.54 J/m²). The dipole is unchecked. Where two metals' barriers were calculated to differ by 0.65 eV or more, the measured difference was typically a third of that, so a ranking of metals is the calculation's, and may not hold in real contacts. The 25 electron barriers that were calculated at 0.6 eV or less, with 1.5 eV or more for holes, were 0.5 eV too low on average. About a fifth of the library was added after this comparison: most of its magnets, ordered alloys and semimetals, every crystal of over 24 atoms, and those with Pr, Nd or a noble gas. Eleven electron barriers with those metals, seven of them Cr's, were then 0.77 eV off, or 0.43 without Cr on BN, which was 2.2 eV too low. Three more were stopped unfinished.", "properties": {"electron barrier": {"bar": "missed, with an error in a change of substrate of 0.63 eV, against a bar of 0.40 and 1.31 for predicting no change", "least_change_taken_as_resolved": "0.65 eV"}, "hole barrier": {"bar": "missed, with an error in a change of substrate of 0.80 eV, against a bar of 0.40 and 1.71 for predicting no change", "least_change_taken_as_resolved": "0.8 eV"}}, "failed": {"a barrier's change between two metals on one substrate": "an error of 0.44 eV, against a bar of 0.40 and 0.38 for predicting no change", "work of separation": "an error in a change of 1.04 J/m², against a bar of 0.45 and 0.54 for predicting no change"}}, "known_limit": "Against measurements of liquid metals on crystals with a gap, this method's works of separation did worse than predicting no change. They are those of ideal, clean faces, and can be many times the measured ones, above all on diamond, SiC and nitrides. Our DFT code often warns that a k-mesh, which is shifted off Γ, lacks the crystal's symmetry. For 107 bulk crystals with that warning, the HSE06 gaps were within 0.1 eV of VASP's. Its effect on the slabs is untested.", "warnings": ["Nothing tests how far the two crystals would react in time, or whether this interface could be grown. Other faces, endings or oxygen contents can give very different values."], "caution": "Some of these results are doubtful; see the notes after them.", "substrate": {"formula": "AgAlS2", "space_group": "I-42d", "lattice_lengths_A": [5.707, 5.707, 10.278], "face": "(110)", "cells_in_the_ending": 1, "outer_planes_before_relaxing": "AgAlS, S at 0.4 Å, AgAlS at 2.1 Å, S at 2.4 Å", "on_the_relaxed_bare_face": "each element's outermost atom lies at a depth of 0.0 Å for S, 1.0 Å for Ag and 1.0 Å for Al", "hse06_gap_eV": 3.19, "r2scan_rvv10_gap_without_spin_orbit_coupling_eV": 2.51, "spin_orbit_coupling_included": true, "bare_ionisation_energy_eV": 6.93, "bare_electron_affinity_eV": 3.73}, "film": {"formula": "Bi", "space_group": "R-3m", "lattice_lengths_A": [4.524, 4.524, 12.052], "face": "(0001)", "cells_in_the_ending": 1, "outer_planes_before_relaxing": "Bi, Bi at 1.6 Å", "note": "The lattice lengths are the unstrained crystal's, and the bare levels the strained film's.", "bare_work_function_eV": 4.18}, "fit": "7 cells of Bi(0001) on 3 of AgAlS₂(110), with [10-10] along [1-10], in 124.4 Å² and 150 atoms; the film is strained by +3.0% and −2.6% in the plane and +0.1% along its normal", "values": {"electron_barrier_eV": 1.35, "hole_barrier_eV": 1.84, "work_of_separation_J_per_m2": 0.38, "shortest_distance_across_A": 2.91, "interface_dipole_eV": -0.91}, "standard_errors": {}, "definitions": {"electron_barrier_eV": "The substrate's conduction edge less the Fermi level.", "hole_barrier_eV": "The Fermi level less the substrate's valence edge.", "work_of_separation_J_per_m2": "The energy to part the interface into two relaxed slabs, with the film still strained.", "shortest_distance_across_A": "The shortest distance between an atom of the substrate and one of the film.", "interface_dipole_eV": "How far joining raises the film's levels against the substrate's, from where a common vacuum level puts them."}, "search": ["the learned potential PET-MAD, with D3's dispersion, relaxed 32 placings, and has a work of separation of 0.39 J/m² for this one", "AgAlS₂ ends, before relaxing and in one cell of its face, in AgAlS, S at 0.4 Å, AgAlS at 2.1 Å, S at 2.4 Å", "Bi ends, before relaxing and in one cell of its face, in Bi, Bi at 1.6 Å"], "other_endings": [], "bonding": "shortest distance across 2.91 Å (Bi–Al, the film's atom first); contacts within 1.17 times their covalent radii and 0.7 Å of both atoms' shortest: Bi–Al 1.6 per nm² at 2.91–2.97 Å, Bi–Ag 2.4 per nm² at 2.93–3.27 Å", "structure": {"cell_A": [[4.985, 6.348, 0.0], [-14.617, 6.348, 0.0], [0.0, 0.0, 43.2]], "symbols": "S Ag Al S S Ag Al S S Ag Al S S Ag Al S S Ag Al S S Ag Al S S Ag Al S S Ag Al S S Ag Al S S Ag Al S S Ag Al S S Ag Al S S Ag Al S S Ag Al S S Ag Al S S Ag Al S S Ag Al S S Ag Al S S Ag Al S S Ag Al S S Ag Al S S Ag Al S S Ag Al S S Ag Al S S Ag Al S S Ag Al S S Ag Al S Bi Bi Bi Bi Bi Bi Bi Bi Bi Bi Bi Bi Bi Bi Bi Bi Bi Bi Bi Bi Bi Bi Bi Bi Bi Bi Bi Bi Bi Bi Bi Bi Bi Bi Bi Bi Bi Bi Bi Bi Bi Bi", "substrate_atoms": 108, "positions_from_the_learned_potential_A": [[-8.43, 3.83, 7.03], [-7.83, 5.99, 8.01], [-5.12, 9.35, 8.08], [-5.63, 7.22, 7.7], [-6.56, 10.39, 9.42], [-9.1, 9.62, 9.33], [-11.34, 6.29, 9.56], [-2.69, 7.07, 9.81], [-5.92, 6.97, 11.41], [-5.58, 9.49, 11.61], [-8.08, 6.35, 11.6], [-8.19, 4.1, 11.73], [-2.45, 7.28, 13.43], [-11.35, 6.35, 13.61], [-2.32, 9.52, 13.61], [-6.71, 10.18, 13.79], [-8.43, 3.83, 15.45], [-8.08, 6.35, 15.63], [-5.59, 9.52, 15.63], [-5.72, 7.28, 15.8], [-6.49, 10.46, 17.46], [-8.86, 9.52, 17.64], [-11.35, 6.35, 17.64], [-2.67, 7.0, 17.82], [-5.99, 7.05, 19.45], [-5.69, 9.59, 19.75], [-8.12, 6.35, 19.68], [-8.26, 4.11, 19.82], [-2.48, 7.29, 21.45], [-4.92, 6.56, 21.64], [-8.85, 9.5, 21.75], [-6.71, 10.19, 22.04], [-8.33, 3.74, 23.57], [-7.94, 6.27, 23.63], [-5.41, 9.18, 23.6], [-5.59, 7.05, 23.97], [-9.98, 10.18, 7.03], [-9.38, 12.34, 8.01], [-11.65, 9.35, 8.08], [-12.16, 7.22, 7.7], [1.52, 4.04, 9.42], [-1.02, 3.28, 9.33], [1.73, 6.29, 9.56], [-9.23, 7.07, 9.81], [-12.46, 6.97, 11.41], [-12.11, 9.49, 11.61], [-14.61, 6.35, 11.6], [-9.74, 10.44, 11.73], [-8.98, 7.28, 13.43], [1.72, 6.35, 13.61], [-8.86, 9.52, 13.61], [1.37, 3.83, 13.79], [-9.98, 10.18, 15.45], [0.0, 0.0, 15.63], [2.49, 3.17, 15.63], [-12.25, 7.28, 15.8], [1.59, 4.11, 17.46], [-0.77, 3.17, 17.64], [1.72, 6.35, 17.64], [-9.2, 7.0, 17.82], [-12.45, 6.99, 19.52], [-12.09, 9.52, 19.65], [-9.61, 12.68, 19.64], [-9.72, 10.43, 19.87], [-9.04, 7.26, 21.53], [-11.49, 6.42, 21.84], [-0.69, 3.2, 21.67], [1.42, 3.96, 21.86], [-9.94, 10.17, 23.6], [-14.21, 6.23, 23.4], [-12.08, 9.49, 23.64], [-12.13, 7.36, 24.1], [-1.9, 3.83, 7.03], [-1.3, 5.99, 8.01], [-3.57, 3.0, 8.08], [0.91, 7.22, 7.7], [-5.01, 4.04, 9.42], [-2.57, 9.62, 9.33], [-4.81, 6.29, 9.56], [-1.15, 0.72, 9.81], [0.61, 6.97, 11.41], [-4.03, 3.14, 11.61], [-1.54, 6.35, 11.6], [-1.66, 4.1, 11.73], [-0.9, 0.93, 13.43], [-4.82, 6.35, 13.61], [-0.77, 3.17, 13.61], [-5.16, 3.83, 13.79], [-1.89, 3.83, 15.45], [-1.55, 6.35, 15.63], [-4.04, 3.17, 15.63], [0.82, 7.28, 15.8], [-4.94, 4.11, 17.46], [-2.32, 9.52, 17.64], [-4.82, 6.35, 17.64], [-1.12, 0.65, 17.82], [0.6, 7.01, 19.48], [-4.01, 3.17, 19.65], [-1.55, 6.34, 19.64], [-1.65, 4.1, 19.83], [-0.87, 0.95, 21.48], [1.66, 6.58, 21.74], [-7.33, 3.18, 21.65], [-5.21, 3.96, 21.77], [-1.9, 3.71, 23.48], [-1.53, 6.22, 23.53], [-3.82, 2.71, 22.94], [0.72, 7.23, 23.97], [-12.04, 8.07, 36.17], [-0.01, 1.99, 34.57], [1.6, 4.03, 32.02], [-12.15, 7.93, 30.43], [0.6, 6.35, 27.95], [1.52, 3.9, 26.33], [-0.88, 4.44, 36.17], [-3.48, 4.71, 34.57], [-1.86, 6.75, 32.02], [-0.99, 4.3, 30.44], [-2.87, 9.09, 27.93], [-2.03, 6.6, 26.42], [3.34, 6.25, 36.17], [0.75, 6.52, 34.57], [-2.63, 2.22, 32.02], [3.24, 6.11, 30.43], [-3.63, 4.54, 28.01], [-2.71, 2.08, 26.46], [-4.35, 7.16, 36.17], [-6.94, 7.43, 34.57], [-5.33, 9.47, 32.02], [-4.46, 7.01, 30.43], [-11.27, 5.56, 27.98], [-5.56, 9.4, 26.5], [-5.11, 2.62, 36.17], [-2.72, 9.24, 34.57], [-6.09, 4.94, 32.02], [-5.22, 2.47, 30.43], [-7.13, 7.2, 27.95], [-6.19, 4.79, 26.35], [-7.81, 9.88, 36.17], [-10.4, 10.15, 34.57], [-8.79, 12.19, 32.02], [-7.92, 9.74, 30.44], [-0.1, 1.83, 28.0], [-8.92, 12.07, 26.43], [-8.57, 5.35, 36.17], [-11.17, 5.61, 34.57], [-9.55, 7.66, 32.02], [-8.68, 5.2, 30.43], [-10.51, 9.85, 27.85], [-9.61, 7.42, 26.17]], "relaxed_positions_A": [[-8.43, 3.83, 7.03], [-7.83, 5.99, 8.01], [-5.12, 9.35, 8.08], [-5.63, 7.22, 7.7], [-6.56, 10.39, 9.42], [-9.1, 9.62, 9.33], [-11.34, 6.29, 9.56], [-2.69, 7.07, 9.81], [-5.92, 6.97, 11.41], [-5.58, 9.49, 11.61], [-8.08, 6.35, 11.6], [-8.19, 4.1, 11.73], [-2.45, 7.28, 13.43], [-11.35, 6.35, 13.61], [-2.32, 9.52, 13.61], [-6.71, 10.18, 13.79], [-8.43, 3.83, 15.45], [-8.08, 6.35, 15.63], [-5.59, 9.52, 15.63], [-5.72, 7.28, 15.8], [-6.49, 10.46, 17.46], [-8.86, 9.52, 17.64], [-11.35, 6.35, 17.64], [-2.67, 7.0, 17.82], [-5.98, 7.05, 19.44], [-5.69, 9.59, 19.78], [-8.12, 6.35, 19.68], [-8.26, 4.11, 19.82], [-2.48, 7.29, 21.45], [-4.94, 6.55, 21.66], [-8.85, 9.5, 21.76], [-6.71, 10.19, 22.04], [-8.34, 3.74, 23.58], [-7.92, 6.28, 23.63], [-5.41, 9.19, 23.62], [-5.56, 7.04, 23.99], [-9.98, 10.18, 7.03], [-9.38, 12.34, 8.01], [-11.65, 9.35, 8.08], [-12.16, 7.22, 7.7], [1.52, 4.04, 9.42], [-1.02, 3.28, 9.33], [1.73, 6.29, 9.56], [-9.23, 7.07, 9.81], [-12.46, 6.97, 11.41], [-12.11, 9.49, 11.61], [-14.61, 6.35, 11.6], [-9.74, 10.44, 11.73], [-8.98, 7.28, 13.43], [1.72, 6.35, 13.61], [-8.86, 9.52, 13.61], [1.37, 3.83, 13.79], [-9.98, 10.18, 15.45], [0.0, 0.0, 15.63], [2.49, 3.17, 15.63], [-12.25, 7.28, 15.8], [1.59, 4.11, 17.46], [-0.77, 3.17, 17.64], [1.72, 6.35, 17.64], [-9.2, 7.0, 17.82], [-12.45, 6.98, 19.52], [-12.09, 9.51, 19.66], [-9.61, 12.68, 19.65], [-9.71, 10.44, 19.87], [-9.03, 7.26, 21.53], [-11.48, 6.44, 21.85], [-0.7, 3.2, 21.67], [1.41, 3.94, 21.85], [-9.95, 10.17, 23.6], [-14.22, 6.25, 23.36], [-12.09, 9.47, 23.63], [-12.14, 7.34, 24.11], [-1.9, 3.83, 7.03], [-1.3, 5.99, 8.01], [-3.57, 3.0, 8.08], [0.91, 7.22, 7.7], [-5.01, 4.04, 9.42], [-2.57, 9.62, 9.33], [-4.81, 6.29, 9.56], [-1.15, 0.72, 9.81], [0.61, 6.97, 11.41], [-4.03, 3.14, 11.61], [-1.54, 6.35, 11.6], [-1.66, 4.1, 11.73], [-0.9, 0.93, 13.43], [-4.82, 6.35, 13.61], [-0.77, 3.17, 13.61], [-5.16, 3.83, 13.79], [-1.89, 3.83, 15.45], [-1.55, 6.35, 15.63], [-4.04, 3.17, 15.63], [0.82, 7.28, 15.8], [-4.94, 4.11, 17.46], [-2.32, 9.52, 17.64], [-4.82, 6.35, 17.64], [-1.12, 0.65, 17.82], [0.6, 7.0, 19.48], [-4.01, 3.17, 19.63], [-1.55, 6.35, 19.65], [-1.65, 4.11, 19.83], [-0.9, 0.95, 21.47], [1.65, 6.53, 21.78], [-7.33, 3.18, 21.66], [-5.2, 3.94, 21.76], [-1.9, 3.7, 23.5], [-1.56, 6.22, 23.53], [-3.84, 2.73, 23.0], [0.71, 7.22, 23.97], [-12.04, 8.04, 36.18], [-0.02, 1.96, 34.58], [1.59, 4.0, 32.04], [-12.14, 7.93, 30.44], [0.59, 6.36, 27.96], [1.52, 3.91, 26.32], [-0.89, 4.41, 36.18], [-3.49, 4.68, 34.58], [-1.87, 6.72, 32.04], [-0.99, 4.28, 30.43], [-2.86, 9.1, 27.95], [-2.04, 6.62, 26.4], [3.33, 6.23, 36.18], [0.74, 6.49, 34.58], [-2.63, 2.19, 32.04], [3.24, 6.09, 30.42], [-3.63, 4.54, 28.06], [-2.68, 2.1, 26.48], [-4.36, 7.13, 36.18], [-6.95, 7.4, 34.58], [-5.34, 9.45, 32.04], [-4.46, 7.0, 30.43], [-11.28, 5.58, 28.02], [-5.56, 9.43, 26.52], [-5.12, 2.6, 36.18], [-2.72, 9.21, 34.58], [-6.1, 4.91, 32.04], [-5.22, 2.46, 30.43], [-7.12, 7.18, 27.97], [-6.16, 4.78, 26.33], [-7.82, 9.85, 36.18], [-10.41, 10.12, 34.58], [-8.8, 12.17, 32.04], [-7.92, 9.72, 30.43], [-0.07, 1.84, 28.03], [-8.9, 12.06, 26.44], [-8.58, 5.32, 36.18], [-11.17, 5.59, 34.58], [-9.56, 7.63, 32.04], [-8.68, 5.19, 30.44], [-10.51, 9.84, 27.89], [-9.59, 7.43, 26.18]], "largest_force_eV_per_A": 0.038}, "notes_on_the_results": {"warnings": ["Bi has few states at its Fermi level, which its faces, strain or doping can therefore move, and it's calculated without spin–orbit coupling."]}, "run_times": ["structure search with the learned potential PET-MAD and D3 (150 atoms): 195 s on 16 vCPUs (AMD EPYC).", "r²SCAN+rVV10 potentials and edges of a bulk crystal in our DFT code (8 atoms): 5 s on 16 vCPUs (AMD EPYC).", "HSE06 band edges of a bulk crystal in our DFT code (8 atoms): 9 s on 16 vCPUs (AMD EPYC).", "r²SCAN+rVV10 relaxation of a slab in our DFT code, 3 runs (42 to 150 atoms): 49 to 182 s each on 16 vCPUs (AMD EPYC, Intel Xeon).", "r²SCAN+rVV10 single point of a slab in our DFT code (150 atoms): 313 s on 60 vCPUs (Intel Xeon).", "r²SCAN+rVV10 single point of a slab in our DFT code, 2 runs (42 to 108 atoms): 101 to 307 s each on 16 vCPUs (Intel Xeon)."]}